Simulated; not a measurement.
{"series": "Diffusion of Rh along the Σ11 (113)[1-10] symmetric tilt boundary of metals", "what_changes": "the host", "about": "These values are gathered from the members' own records, and the series may have further members that aren't given here. A pair of members is compared in the methods that have both. The methods disagree on it if two put it in opposite orders, each by more than any stated margin, and it's otherwise too close to tell if one is within that margin. Signs are counted likewise. A percentage is null where the mean size is within the margin. Agreement between methods doesn't show that they're right.", "quantities": [{"quantity": "activation energy in the easiest direction, in eV", "methods_and_checks": ["r²SCAN forms and saddles in the DFT code, from a learned potential's search, with the other methods as single points on those structures, scaled to their own lattices. They're at 0 K, with one defect in a small periodic cell. Each activation energy counts from the lowest state in its own cell, so a boundary that binds the mover can have a higher one than the crystal and still carry more. H, B, C, N and O were made to travel only as interstitials. This sort missed its lab check, of activation energies in metals. Differences between guests in one metal were off by 0.41 eV, or 148% of their measured size. Differences between metals' self-diffusion were off by 0.50 eV, or 54% of their measured size. Most guests' measurements are of the triple product, which includes segregation, and were compared with the route's top over the guest in the perfect crystal. The median of three of our higher-energy boundaries stood for a polycrystal. Each was taken in its easiest direction, though a real polycrystal needs the harder ones too."], "members": [{"member": "Cu (fcc)", "r²SCAN": 1.57, "PBEsol": 1.67, "RPBE": 1.38}, {"member": "Ir (fcc)", "r²SCAN": 2.66, "PBEsol": 2.9, "RPBE": 2.49}], "agreement": {"margin": 0.05, "all methods": {"on_each_member's_sign": {"agree": 2, "disagree": 0}, "on_each_pair's_order": {"agree": 1, "disagree": 0}}, "PBEsol against r²SCAN": {"on_each_member's_sign": {"agree": 2, "disagree": 0}, "on_each_pair's_order": {"agree": 1, "disagree": 0}, "mean_difference": 0.17, "mean_absolute_difference_as_percent_of_the_mean_size": 8.0, "mean_absolute_difference_in_changes_between_members_as_percent_of_their_mean_size": 12.8}, "RPBE against r²SCAN": {"on_each_member's_sign": {"agree": 2, "disagree": 0}, "on_each_pair's_order": {"agree": 1, "disagree": 0}, "mean_difference": -0.18, "mean_absolute_difference_as_percent_of_the_mean_size": 8.5, "mean_absolute_difference_in_changes_between_members_as_percent_of_their_mean_size": 1.8}}}, {"quantity": "segregation energy of the lowest state, in eV (negative where it's bound)", "methods_and_checks": ["r²SCAN forms and saddles in the DFT code, from a learned potential's search, with the other methods as single points on those structures, scaled to their own lattices. They're at 0 K, with one defect in a small periodic cell. Each activation energy counts from the lowest state in its own cell, so a boundary that binds the mover can have a higher one than the crystal and still carry more. H, B, C, N and O were made to travel only as interstitials. This sort missed its lab check, of activation energies in metals. Differences between guests in one metal were off by 0.41 eV, or 148% of their measured size. Differences between metals' self-diffusion were off by 0.50 eV, or 54% of their measured size. Most guests' measurements are of the triple product, which includes segregation, and were compared with the route's top over the guest in the perfect crystal. The median of three of our higher-energy boundaries stood for a polycrystal. Each was taken in its easiest direction, though a real polycrystal needs the harder ones too."], "members": [{"member": "Cu (fcc)", "r²SCAN": -0.03, "PBEsol": -0.02, "RPBE": 0.0}, {"member": "Ir (fcc)", "r²SCAN": -0.04, "PBEsol": -0.03, "RPBE": -0.04}], "agreement": {"margin": 0.05, "all methods": {"on_each_member's_sign": {"agree": 0, "disagree": 0, "too_close_to_tell": 2}, "on_each_pair's_order": {"agree": 0, "disagree": 0, "too_close_to_tell": 1}}, "PBEsol against r²SCAN": {"on_each_member's_sign": {"agree": 0, "disagree": 0, "too_close_to_tell": 2}, "on_each_pair's_order": {"agree": 0, "disagree": 0, "too_close_to_tell": 1}, "mean_difference": 0.01, "mean_absolute_difference_as_percent_of_the_mean_size": null, "mean_absolute_difference_in_changes_between_members_as_percent_of_their_mean_size": null}, "RPBE against r²SCAN": {"on_each_member's_sign": {"agree": 0, "disagree": 0, "too_close_to_tell": 2}, "on_each_pair's_order": {"agree": 0, "disagree": 0, "too_close_to_tell": 1}, "mean_difference": 0.015, "mean_absolute_difference_as_percent_of_the_mean_size": null, "mean_absolute_difference_in_changes_between_members_as_percent_of_their_mean_size": null}}}, {"quantity": "activation energy in the easiest direction less the perfect crystal's, in eV", "methods_and_checks": ["r²SCAN forms and saddles in the DFT code, from a learned potential's search, with the other methods as single points on those structures, scaled to their own lattices. They're at 0 K, with one defect in a small periodic cell. Each activation energy counts from the lowest state in its own cell, so a boundary that binds the mover can have a higher one than the crystal and still carry more. H, B, C, N and O were made to travel only as interstitials. This sort missed its lab check, of activation energies in metals. Differences between guests in one metal were off by 0.41 eV, or 148% of their measured size. Differences between metals' self-diffusion were off by 0.50 eV, or 54% of their measured size. Most guests' measurements are of the triple product, which includes segregation, and were compared with the route's top over the guest in the perfect crystal. The median of three of our higher-energy boundaries stood for a polycrystal. Each was taken in its easiest direction, though a real polycrystal needs the harder ones too."], "members": [{"member": "Cu (fcc)", "r²SCAN": -0.82, "PBEsol": -0.83, "RPBE": -0.73}, {"member": "Ir (fcc)", "r²SCAN": -1.67, "PBEsol": -1.8, "RPBE": -1.57}], "agreement": {"margin": 0.05, "all methods": {"on_each_member's_sign": {"agree": 2, "disagree": 0}, "on_each_pair's_order": {"agree": 1, "disagree": 0}}, "PBEsol against r²SCAN": {"on_each_member's_sign": {"agree": 2, "disagree": 0}, "on_each_pair's_order": {"agree": 1, "disagree": 0}, "mean_difference": -0.07, "mean_absolute_difference_as_percent_of_the_mean_size": 5.6, "mean_absolute_difference_in_changes_between_members_as_percent_of_their_mean_size": 14.1}, "RPBE against r²SCAN": {"on_each_member's_sign": {"agree": 2, "disagree": 0}, "on_each_pair's_order": {"agree": 1, "disagree": 0}, "mean_difference": 0.095, "mean_absolute_difference_as_percent_of_the_mean_size": 7.6, "mean_absolute_difference_in_changes_between_members_as_percent_of_their_mean_size": 1.2}}}, {"quantity": "activation energy of that mover's dilute flux in the easiest direction less the perfect crystal's, in eV (with the segregation energy counted)", "methods_and_checks": ["r²SCAN forms and saddles in the DFT code, from a learned potential's search, with the other methods as single points on those structures, scaled to their own lattices. They're at 0 K, with one defect in a small periodic cell. Each activation energy counts from the lowest state in its own cell, so a boundary that binds the mover can have a higher one than the crystal and still carry more. H, B, C, N and O were made to travel only as interstitials. This sort missed its lab check, of activation energies in metals. Differences between guests in one metal were off by 0.41 eV, or 148% of their measured size. Differences between metals' self-diffusion were off by 0.50 eV, or 54% of their measured size. Most guests' measurements are of the triple product, which includes segregation, and were compared with the route's top over the guest in the perfect crystal. The median of three of our higher-energy boundaries stood for a polycrystal. Each was taken in its easiest direction, though a real polycrystal needs the harder ones too."], "members": [{"member": "Cu (fcc)", "r²SCAN": -0.85, "PBEsol": -0.85, "RPBE": -0.72}, {"member": "Ir (fcc)", "r²SCAN": -1.71, "PBEsol": -1.84, "RPBE": -1.62}], "agreement": {"margin": 0.05, "all methods": {"on_each_member's_sign": {"agree": 2, "disagree": 0}, "on_each_pair's_order": {"agree": 1, "disagree": 0}}, "PBEsol against r²SCAN": {"on_each_member's_sign": {"agree": 2, "disagree": 0}, "on_each_pair's_order": {"agree": 1, "disagree": 0}, "mean_difference": -0.065, "mean_absolute_difference_as_percent_of_the_mean_size": 5.1, "mean_absolute_difference_in_changes_between_members_as_percent_of_their_mean_size": 15.1}, "RPBE against r²SCAN": {"on_each_member's_sign": {"agree": 2, "disagree": 0}, "on_each_pair's_order": {"agree": 1, "disagree": 0}, "mean_difference": 0.11, "mean_absolute_difference_as_percent_of_the_mean_size": 8.6, "mean_absolute_difference_in_changes_between_members_as_percent_of_their_mean_size": 4.7}}}]}